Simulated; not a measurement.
{"formula": "BeAs2", "space_group": "C2/c", "property": "a calculation that gave no result", "of": {"calculation": "a search for hops corrected by DFT", "settings": {"ion": "Be", "by": "interstitial", "charge": 0, "directions": 3}}, "method": {"name": "a search for hops corrected by DFT, for the crystal as relaxed in r²SCAN", "program": "UPET 0.3.1, and the DFT code"}, "structure": {"cell": {"a": 10.694, "b": 10.692, "c": 8.369, "beta": 108.61}, "sites": [["Be", "8f", 0.0826, 0.1862, 0.0755], ["Be", "8f", 0.17, 0.4389, 0.4242], ["As", "4e", 0, 0.0746, 0.25], ["As", "4e", 0, 0.5503, 0.25], ["As", "8f", 0.0798, 0.3125, 0.5705], ["As", "8f", 0.1691, 0.0627, 0.9273], ["As", "8f", 0.2381, 0.3122, 0.2504]], "relaxed_in": "r²SCAN", "starting_structure": "a guess, made by putting other elements into another crystal's structure, and relaxing or resizing it with learned potentials"}, "ground_state": {"method": "r²SCAN", "program": "dft", "energy_above_hull_meV_per_atom": 0, "magnetic_order": "none"}, "notes_on_the_results": {"notes": ["No barrier is given for interstitial Be in a neutral cell in all three directions, since one candidate hop's saddle wasn't reached or wasn't sought, and the learned potential's rough energy halfway along it, 0.17 eV in this supercell, leaves open that this hop gives a lower path, once 0.23 eV is allowed for that energy's error. The search ran in the learned potential PET-MAD, in a supercell of 48 atoms that repeats every 9.9 Å, with the crystal's lattice held. The supercell is neutral, but its interstitial may pass charge to the crystal's bands, and a real one may be charged. As the potential relaxes it in this supercell, without DFT, the interstitial can rest in several forms. Form A is at (0.50, 0.31, 0.25), with 4 As at 2.33 Å and 2 Be at 2.61 Å. Form B, which is 0.08 eV higher, is at (0.27, 0.07, 0.25), with 5 As at 2.31 to 2.59 Å and 3 Be at 2.38 to 2.60 Å. Form C, which is 0.08 eV higher, is at (0.50, 0.17, 0.75), with 4 Be at 2.29 to 2.50 Å and 6 As at 2.40 to 2.72 Å. Form D, which is 0.19 eV higher, is at (0.36, 0.21, 0.08), with 1 Be at 2.10 Å and 6 As at 2.41 to 2.65 Å. Form E, which is 0.22 eV higher, is at (0.30, 0.14, 0.14), with 4 As at 2.21 to 2.53 Å and 2 Be at 2.32 Å. Form F, which is 0.22 eV higher, is at (0.56, 0.41, 0.08), with 1 Be at 2.11 Å and 6 As at 2.41 to 2.67 Å. Form G, which is 0.22 eV higher, is at (0.61, 0.03, 0.56), with 1 Be at 2.02 Å and 6 As at 2.36 to 2.60 Å. Form H is 0.23 eV higher. In r²SCAN, form C is the lowest, and form E is 0.09 eV higher, form B is 0.18 eV higher and form A is 0.23 eV higher. Energies are counted from the interstitial's lowest form, and the potential's values, in the same supercell, are in brackets. Those values, all of the potential's other figures below and the lengths of the hops come from structures that the potential relaxed and DFT didn't. The potential's figures are counted from its own lowest form, which it puts 0.08 eV below the one that is lowest in r²SCAN. The interstitial's hops calculated in r²SCAN are one from form E to form D, of 1.20 Å, with its saddle at 0.18 eV (0.25); one from form A to form D, of 2.01 Å, at 0.25 eV (0.25); one from form A to form F, of 2.03 Å, at 0.28 eV (0.26); one from form F to form F, of 2.41 Å, at 0.38 eV (0.37); one from form E to form D, of 2.60 Å, at 0.39 eV (0.34). The potential's own energies, on structures that it relaxed and DFT didn't, give 0.37 eV in this supercell. Taken as they stand, DFT's give a path in all three directions at 0.38 eV. That figure fails a check, so it may be far off, and doesn't count as a value. The path also needs 1 other kind of hop, with a lower saddle, which only the potential calculated. For such a defect a potential can be much farther from DFT than for a simple ion in a salt. In the supercell the potential has 0.34 eV for the saddle that limits its own easiest path, and on the same structures, with no atom moved, a second potential, PET-OMat, has 0.14 eV.", "The remaining notes are on the crystal's structure and ground state.", "At its size, the gap in r²SCAN is typically 20 to 40% too narrow, by our tests, and can be under half the real one."]}, "run_times": {"this_calculation": ["The learned potential PET-MAD, relaxations and nudged elastic bands for an interstitial's hops, then single points of the smaller cell in PET-OMat (49 atoms, at least 19 paths, minima and saddles relaxed again with 289 atoms): 8.6 min on 16 vCPUs (AMD EPYC).", "The learned potential PET-MAD, finite-difference Hessian to precondition DFT's steps, 9 runs (49 atoms): 27 to 53 s each on 4 vCPUs, summing to 5.8 min.", "r²SCAN single point, 21 runs (49 atoms, 6 k-points, spin-polarised): 22 to 66 s each on 16 vCPUs, summing to 11 min.", "Together these used 5.5 vCPU-hours."]}}